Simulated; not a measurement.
{"formula": "AuRh2Se4", "space_group": "Fd-3m", "property": "Bader charges", "method": {"name": "r²SCAN, with Bader's analysis of the density", "program": "our DFT code", "known_error": "In our tests on over 100 crystals, our DFT code's and VASP's mean charges of an element differed by 0.01 e in the median, and by about 0.3 e at most, in perchlorates, where our DFT code's match a calculation with all the electrons."}, "notes": ["A Bader charge is not an oxidation state: in a salt it's usually smaller, and in an alloy it also counts how the atoms share the space.", "Our own script averages the atoms' charges, and gives any maximum of the density on a bond between two like atoms of a non-metal or metalloid to those atoms.", "Electrons between the atoms, as in an electride, count as an atom's unless the density has a maximum there.", "The values leave out spin–orbit coupling."], "structure": {"origin_choice": 2, "cell": {"a": 10.532}, "sites": [["Au", "8a", 0.125, 0.125, 0.125], ["Rh", "16d", 0.5, 0.5, 0.5], ["Se", "32e", 0.2644, 0.2644, 0.2644]], "relaxed_in": "r²SCAN", "starting_structure": "a guess, made by putting other elements into another crystal's structure, and relaxing or resizing it with learned potentials"}, "values": {"mean_charges_e": {"Au": 0.07, "Rh": 0.33, "Se": -0.18}, "mean_basin_volumes_Å3": {"Au": 26.1, "Rh": 15.7, "Se": 22.2}}, "ground_state": {"method": "r²SCAN", "program": "our DFT code", "energy_above_hull_meV_per_atom": 33, "magnetic_order": "none"}, "run_times": {"this_property": ["Our DFT code, r²SCAN single point with Bader charges (14 atoms, 7×7×7 k-mesh): 21 s on 4 vCPUs (AMD EPYC)."]}}